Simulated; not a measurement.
{"film": "amorphous In–Sn oxide (In:Sn = 1:1)", "defect": "an oxygen vacancy", "series": "Oxygen vacancies in amorphous In–Sn oxide (In:Sn = 1:1), from site to site", "method": "Plane-wave PAW DFT in our DFT code, at the one k-point (¼, ¼, ¼) and at the film's own fixed lattice. r²SCAN found the structures, with the middle of a smooth cutoff at 330 eV in the searches and then at 540 eV. HSE06, DD-PBE0 and HISS are single points at those structures, at 510 eV. DD-PBE0 has 1/ε∞ = 0.252 of exact exchange, by the film's calculated ε∞, and HISS is a double range-separated hybrid. An even number of electrons was relaxed without spin, and then tested for a lower magnetic state in r²SCAN, but in the hybrids only at saddles with a narrow gap. \"HSE06, relaxed\" is no single point, but has each structure converged again in HSE06. At each charge DFT relaxed starting structures about the site, and for a full shell that stayed there a learned potential proposed more. The lowest form at the site was taken, which needn't be the lowest in the cell. Where hops were searched, it then settled, step by step, into any lower minimum that it reaches with its electrons kept, either over less than 0.2 eV or, if that minimum is no hop away, by a way no higher than its lowest hop. Values are for the settled form unless they say otherwise. A vacancy lies at that O site of the perfect film which is left over when all O are matched to those by the least movement, so it can move while trapped electrons stay on some of the same metals. An ionised one often settles at another site, and its main level then includes that move. Annealing, which wasn't done, would let an ionised one find lower sites and the glass close up further about it, and so raise its levels. Where no other start held two electrons, some moved metals or an O by 1 to 3 Å to make room for them, and how fast such a form arises is unknown. A hop moves an O or H by over 1.5 Å to another site, or changes what an H is bonded to. It keeps any trapped electrons at every minimum and saddle on its way, and in r²SCAN has a barrier back of at least 0.15 eV. Its barrier is r²SCAN's highest saddle over the start, with no zero-point energy or correction for images. Where it has several, those within 0.1 eV of that one were tested too, and some lower ones, as where its prefactor is large. Its rate adds the waiting time over any of them that lengthens the wait by a quarter or more in some method. An untested one may still be the slowest. A rate is along that one way, and counts no time in any minimum but the start. A hop's end may fall further. A single hop may be undone, so these aren't the activation energies of diffusion. Climbing-image nudged elastic bands (NEBs) ran towards the likeliest neighbouring minima. A saddle was sought at each hump, and any that converged was relaxed down both sides, until saddles, or NEBs with no hump, joined the two ends, or a few rounds had run. The lowest hops found are given, with each sort of end in turn. Rates are from harmonic transition-state theory with quantum modes and no thermal expansion, times Skodje and Truhlar's tunnelling factor for a parabolic barrier. A prefactor is one saddle's rate divided by exp(−barrier/kT), so it includes the zero-point energy, which the barrier leaves out. Every method's rate has r²SCAN's prefactor, in which any other mode within 15 cm⁻¹ of zero counts as 15. The modes are the whole cell's, at the lower cutoff. Structures and charges are r²SCAN's. A metal counts as bonded to O and to H within 2.65 and 2.45 Å for In and 2.6 and 2.35 Å for Sn. A bond to O is broken or made if it passes that by 0.15 Å on both sides. Coordinates are in Å from the O, the vacant site, the H or the middle of two H.", "film's_making": "The film is modelled by 6 cubic and periodic cells of 154 atoms, with no surface and no hydrogen of their own. They're fully oxidised (In at +3, Sn at +4), so no cation dopes them, and they have no carriers. A learned potential cooled each from a melt, at 30 K/ps from 1,900 to 700 K, at no pressure. Its cations began mixed at random, and cells so small can't show whether they would separate. 1 more of this film's cells was dropped for beginning to crystallise. r²SCAN relaxed the cells to zero pressure, though a cube keeps a shear stress, mostly of 1 to 2 GPa, and aged them: it put a vacancy (neutral, and +2) or a proton at each O, or a hydride beside each metal atom, relaxed, undid that and relaxed again, and kept forms that were over 0.04 eV lower with no O–O or metal–metal bond. A wider search can still find lower ones. A sputtered or ALD film isn't made so, and its structure may differ.", "known_errors": "A random sample of defects was repeated, across some tens of amorphous oxides of In or Sn with various other cations. At the same structures, 55 r²SCAN barriers differed in VASP by 0.04 eV (root mean square; 5% of their mean). Against the RPA at the same structures, 227 barriers differed by 14% of their mean in r²SCAN, 8% in HSE06, 7% in DD-PBE0 and 18% in HISS (root mean squares). On average r²SCAN's were 7% lower, and HISS's 7% higher. The following tests are of the same methods in amorphous In–Ga–Zn oxides, and not in this film. At 34 sites r²SCAN's search was repeated with twice the effort and another seed. Of their 50 lowest barriers, 37 stayed within 0.05 eV. The rest moved by a median of 24%, and three several-fold, mostly as the defect began in another form. At the full cutoff and with opposite finite differences, 12 hops' r²SCAN prefactors moved by 0.08 of a decade (root mean square; 20%), but the harmonic approximation itself wasn't tested. Converged again in cells eight times as large, in r²SCAN at the lower cutoff, 61 barriers moved by 0.10 eV (root mean square; 12% of their mean), and most where the defect rearranges the film widely. Nine more had saddles whose filled level lay over r²SCAN's conduction edge or within 0.3 eV of it, and at least four of those ionised. Even with their electrons kept at the defect, the nine fell by 25% on average (17% in HSE06 at those structures), and two by over 75%. ", "lab_check": "Nothing that this method gives for defects in this film has been checked against measurements. Against six measured amorphous oxides with Sn or Mg, HSE06's gaps were on average 31% too narrow, and HISS's and DD-PBE0's 12 and 15% off (root mean squares). What follows is of the same method in oxides of In, Ga and Zn alone. We found no measured barrier or rate that is known to be this defect's, so these values are unchecked. Models of films' anneals and transistors' drift that were built on like calculations have missed their tests against measurements.", "cell": {"atoms": "In28 Sn28 O98", "side_Å": 12.59, "film's_density_g/cm³": 6.7}, "site": "cell 5, site 84 (In2Sn), an O that was chosen at random, apart from its cell's others", "charges": [{"charge": "+2", "start": {"vacant_O_site_in_the_perfect_film,_which_isn't_the_chosen_one": {"its_metals_(and_how_many_O_each_has)": "Sn at 2.00 Å (5 O), In at 2.21 Å (6 O), In at 2.25 Å (6 O)", "Bader_charge_e": -1.29, "electron's_potential_energy_over_the_mean_at_O_eV": 0.72}}, "search": "19 relaxations at neighbouring places, 35 NEBs and 38 saddles", "hops": [{"hop": "the vacancy moves", "saddles_on_the_way": 2, "film's_change": {"furthest_move": "O by 2.30 Å", "move_over_0.5_Å": "4 O and 2 Sn", "bonds_broken": "3 In–O and 1 Sn–O", "bonds_made": "3 In–O and 2 Sn–O"}, "saddle": {"its_unstable_mode_moves_most": "O", "moving_O's_metals": "Sn at 1.94 Å (5 O), Sn at 2.34 Å (6 O)", "atoms_within_3.5_Å_of_the_moving_O_xyz": "O 0.00 0.00 0.00; Sn 0.55 -1.81 -0.41; Sn 0.08 2.29 -0.51; O -1.08 2.08 1.06; In 0.92 -0.46 2.48; O -1.69 1.67 -1.47; Sn -2.63 0.92 0.35; O 2.41 0.48 1.44; O -2.17 -0.39 1.94; O 2.59 -1.52 -0.58; O -1.47 -2.70 0.05; O 0.71 -2.57 1.54; O 1.67 2.18 -1.63; O -3.00 -0.48 -1.04; In -1.83 -0.05 -2.85", "imaginary_wavenumber_cm⁻¹": 78}, "end": {"metals_about_the_emptied_site": "InSn2"}, "end_over_the_start_eV": {"r²SCAN": 0.07, "HSE06": 0.16, "DD-PBE0": 0.15, "HISS": 0.24, "HSE06, relaxed": 0.21}, "barrier_eV": {"r²SCAN": 0.62, "HSE06": 0.87, "DD-PBE0": 0.87, "HISS": 1.17, "HSE06, relaxed": 0.92}, "barrier's_range_across_methods": {"eV": 0.56, "percent_of_their_mean": 63}, "zero-point_change_eV": -0.11, "rates": {"100 °C": {"prefactor_THz": 520.0, "log10_of_the_rate_per_second": {"r²SCAN": 6.4, "HSE06": 2.9, "DD-PBE0": 2.9, "HISS": -1.2, "HSE06, relaxed": 2.3}, "range_in_decades": 7.5}, "250 °C": {"prefactor_THz": 340.0, "log10_of_the_rate_per_second": {"r²SCAN": 8.6, "HSE06": 6.1, "DD-PBE0": 6.1, "HISS": 3.2, "HSE06, relaxed": 5.7}, "range_in_decades": 5.4}, "400 °C": {"prefactor_THz": 290.0, "log10_of_the_rate_per_second": {"r²SCAN": 9.8, "HSE06": 7.9, "DD-PBE0": 7.9, "HISS": 5.7, "HSE06, relaxed": 7.6}, "range_in_decades": 4.2}}}, {"hop": "the vacancy moves", "saddles_on_the_way": 4, "film's_change": {"furthest_move": "O by 2.40 Å", "move_over_0.5_Å": "4 O and 2 Sn", "bonds_broken": "4 In–O and 1 Sn–O", "bonds_made": "3 In–O and 3 Sn–O"}, "saddle": {"its_unstable_mode_moves_most": "O", "moving_O's_metals": "Sn at 1.92 Å (5 O), In at 2.01 Å (5 O)", "atoms_within_3.5_Å_of_the_moving_O_xyz": "O 0.00 0.00 0.00; Sn 1.35 0.06 -1.37; In -0.49 -0.88 1.74; O -1.69 1.05 1.56; O 0.65 1.76 -2.01; O 1.16 -2.21 1.16; O -2.34 0.87 -1.41; O 1.25 -1.87 -1.86; Sn -2.04 2.32 -0.05; O -0.25 3.25 0.45; In 0.39 -3.27 -0.61; In -3.28 -0.79 -0.79", "imaginary_wavenumber_cm⁻¹": 108}, "end": {"metals_about_the_emptied_site": "In3Sn"}, "end_over_the_start_eV": {"r²SCAN": -0.02, "HSE06": 0.08, "DD-PBE0": 0.07, "HISS": 0.16, "HSE06, relaxed": 0.11}, "barrier_eV": {"r²SCAN": 1.26, "HSE06": 1.4, "DD-PBE0": 1.39, "HISS": 1.59, "HSE06, relaxed": 1.43}, "barrier's_range_across_methods": {"eV": 0.33, "percent_of_their_mean": 23}, "zero-point_change_eV": -0.08, "rates": {"100 °C": {"prefactor_THz": 370.0, "log10_of_the_rate_per_second": {"r²SCAN": -2.5, "HSE06": -4.3, "DD-PBE0": -4.3, "HISS": -6.9, "HSE06, relaxed": -4.7}, "range_in_decades": 4.4}, "250 °C": {"prefactor_THz": 280.0, "log10_of_the_rate_per_second": {"r²SCAN": 2.3, "HSE06": 1.0, "DD-PBE0": 1.0, "HISS": -0.9, "HSE06, relaxed": 0.7}, "range_in_decades": 3.2}, "400 °C": {"prefactor_THz": 250.0, "log10_of_the_rate_per_second": {"r²SCAN": 4.9, "HSE06": 3.9, "DD-PBE0": 4.0, "HISS": 2.5, "HSE06, relaxed": 3.7}, "range_in_decades": 2.5}}}, {"hop": "the vacancy moves", "saddles_on_the_way": 3, "at_the_highest": "a rearrangement on the way", "film's_change": {"furthest_move": "O by 2.76 Å", "move_over_0.5_Å": "6 O and 2 Sn", "bonds_broken": "5 In–O and 3 Sn–O", "bonds_made": "5 In–O and 4 Sn–O"}, "saddle": {"its_unstable_mode_moves_most": "O", "moving_O's_metals": "Sn at 1.94 Å (5 O), In at 2.18 Å (6 O), Sn at 2.50 Å (6 O)", "atoms_within_3.5_Å_of_the_moving_O_xyz": "O 0.00 0.00 0.00; Sn -0.09 1.17 -1.54; In 0.79 -0.98 1.78; Sn 0.29 -2.18 -1.19; O -0.17 -0.78 -2.46; O -2.39 -0.82 1.00; O 2.55 -0.28 1.08; O -0.19 0.62 2.71; O 0.39 -2.76 0.71; O -2.06 0.98 -2.12; O 1.31 2.86 0.60; In -0.28 2.56 1.98; O 1.65 1.50 -2.41; Sn -3.29 0.19 -0.61; O 2.38 -2.02 -1.37", "imaginary_wavenumber_cm⁻¹": 106}, "end": {"metals_about_the_emptied_site": "In2Sn2"}, "end_over_the_start_eV": {"r²SCAN": 0.39, "HSE06": 0.48, "DD-PBE0": 0.48, "HISS": 0.55}, "barrier_eV": {"r²SCAN": 1.74, "HSE06": 1.73, "DD-PBE0": 1.73, "HISS": 1.78, "HSE06, relaxed": 1.75}, "barrier's_range_across_methods": {"eV": 0.06, "percent_of_their_mean": 3}, "zero-point_change_eV": -0.01, "other_saddles_that_slow_it": [{"over_r²SCAN's_highest_eV": {"r²SCAN": 0.0, "HSE06": 0.08, "DD-PBE0": 0.08, "HISS": 0.18}, "imaginary_wavenumber_cm⁻¹": 47, "zero-point_change_eV": -0.04, "prefactor_THz": {"100 °C": 4.0, "250 °C": 3.4, "400 °C": 3.2}}, {"over_r²SCAN's_highest_eV": {"r²SCAN": -0.01, "HSE06": 0.14, "DD-PBE0": 0.14, "HISS": 0.28}, "imaginary_wavenumber_cm⁻¹": 79, "zero-point_change_eV": -0.07, "prefactor_THz": {"100 °C": 96.0, "250 °C": 75.0, "400 °C": 68.0}}], "rates": {"100 °C": {"prefactor_THz": 14.0, "log10_of_the_rate_per_second": {"r²SCAN": -11.0, "HSE06": -11.9, "DD-PBE0": -12.0, "HISS": -14.2, "HSE06, relaxed": -12.2}, "range_in_decades": 3.2}, "250 °C": {"prefactor_THz": 14.0, "log10_of_the_rate_per_second": {"r²SCAN": -4.3, "HSE06": -5.0, "DD-PBE0": -5.0, "HISS": -6.5, "HSE06, relaxed": -5.2}, "range_in_decades": 2.2}, "400 °C": {"prefactor_THz": 14.0, "log10_of_the_rate_per_second": {"r²SCAN": -0.6, "HSE06": -1.1, "DD-PBE0": -1.2, "HISS": -2.3, "HSE06, relaxed": -1.3}, "range_in_decades": 1.7}}, "notes": ["At the end, relaxing in HSE06 led to another structure, with a move of 0.8 Å, so that has no value.", "Its rates count the other saddles given too, while the barrier and the prefactor beside them are those of r²SCAN's highest alone. A height over it is from single points at both saddles, as the search left them, with spin tested only at a narrow gap. Relaxed HSE06 takes HSE06's."]}]}, {"charge": "0", "start": {"vacant_O_site_in_the_perfect_film": {"its_metals_(and_how_many_O_each_has)": "Sn at 1.92 Å (5 O), In at 2.01 Å (5 O), In at 2.10 Å (6 O)", "Bader_charge_e": -1.29, "electron's_potential_energy_over_the_mean_at_O_eV": 0.68}, "trapped_electrons": {"of_the_highest_filled_level": "Sn with 4 O has 16% (and gains 0.71 e), In with 4 O has 13% (and gains 0.41 e)", "closest_of_those_metals": "Sn–In at 2.82 Å, against 3.74 in the perfect film"}}, "search": "12 relaxations at neighbouring places, 8 NEBs and 11 saddles", "ionising": "It can give electrons to the conduction band. In r²SCAN the lowest such way found has its top 0.45 eV over the start. That is only an upper bound, and has no rate, since the band lies well over its true edge at this k-point.", "hops": "None with a converged saddle and its electrons trapped all the way was found within about 3.5 eV, which doesn't show that there is none.", "notes": ["The search went on past any minimum in which its electrons stayed on the same two metals, or in the same lone pair of a Sn, Sb or Ge, and counted that as its own site."]}], "note_on_the_runs": "A run of rough relaxations has up to four, with the time of all and the steps of the longest.", "run_times": ["rough r²SCAN relaxations of a search, in our DFT code, 10 runs (153 atoms): 82 to 1,722 s each on 4 vCPUs (AMD EPYC, Intel Xeon).", "rough r²SCAN bands, with their saddles and descents, in our DFT code, 43 runs (153 atoms): 152 to 2,724 s each on 4 vCPUs (AMD EPYC, Intel Xeon).", "r²SCAN saddle search and single point, in our DFT code, 4 runs (153 atoms): 209 to 288 s each on 8 vCPUs (AMD EPYC, Intel Xeon).", "single points in HSE06, DD-PBE0, HISS, with the search for lower states, in our DFT code, 6 runs (153 atoms): 547 to 990 s each on 16 vCPUs (AMD EPYC, Intel Xeon).", "HSE06 saddle search and single point, in our DFT code, 3 runs (153 atoms): 546 to 689 s each on 16 vCPUs (AMD EPYC).", "r²SCAN relaxation and single point, in our DFT code, 3 runs (153 atoms): 208 to 228 s each on 8 vCPUs (Intel Xeon).", "HSE06 relaxation and single point, in our DFT code, 3 runs (153 atoms): 433 to 862 s each on 16 vCPUs (AMD EPYC, Intel Xeon).", "the whole cell's rough r²SCAN force constants, by finite differences, in our DFT code, 6 runs (153 atoms): 152 to 171 s each on one H100.", "single points in r²SCAN, HSE06, DD-PBE0, HISS, with the search for lower states, in our DFT code, 3 runs (153 atoms): 56 to 70 s each on one H100."]}